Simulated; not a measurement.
{"formula": "Ge2SiSe4", "space_group": "P2_1/c", "property": "band gap", "method": {"name": "HSE06, without phonons or spin–orbit coupling, but for the values that name the coupling", "program": "dft", "known_error": "In our tests on 150 semiconductors to which it gave 1 to 4 eV, HSE06 missed the measured gap by 0.3 eV on average, and was up to about 1 eV too narrow in ionic ones."}, "values": {"band_gap_eV": 2.05, "gap_type": "direct", "valence_top_at": "Γ", "conduction_bottom_at": "Γ", "least_direct_gap_eV": 2.05, "band_gap_with_spin_orbit_eV": 2.03}, "structure": {"cell": {"a": 7.988, "b": 7.311, "c": 12.986, "beta": 107.87}, "sites": [["Ge", "4e", 0.0508, 0.093, 0.352], ["Ge", "4e", 0.4347, 0.6051, 0.1228], ["Si", "4e", 0.3034, 0.7507, 0.8537], ["Se", "4e", 0.1194, 0.7099, 0.9573], ["Se", "4e", 0.237, 0.5181, 0.7322], ["Se", "4e", 0.2553, 0.4756, 0.2669], ["Se", "4e", 0.4093, 0.2198, 0.5456]], "relaxed_in": "r²SCAN+rVV10", "starting_structure": "a guess, made by putting other elements into another crystal's structure, and relaxing or resizing it with learned potentials"}, "ground_state": {"method": "r²SCAN+rVV10", "program": "dft", "energy_above_hull_meV_per_atom": 36, "band_gap_eV": 1.7, "magnetic_order": "none"}, "notes_on_the_results": {"notes": ["The gap with spin–orbit coupling is HSE06's, less the 0.02 eV that the coupling takes from the gap in r²SCAN on this structure."]}, "run_times": {"this_property": ["HSE06 single point with band energies (28 atoms, 12 k-points, bands at 8 k-points): 87 s on 32 vCPUs (AMD EPYC).", "r²SCAN single point (28 atoms, 12 k-points): 18 s on 4 vCPUs (AMD EPYC).", "r²SCAN single point (28 atoms, 60 k-points): 24 s on 16 vCPUs (AMD EPYC).", "r²SCAN single point with band energies (28 atoms, 12 k-points, bands at 42 k-points): 28 s on 16 vCPUs (AMD EPYC).", "r²SCAN single point with band energies (28 atoms, 12 k-points, bands at 5 k-points): 30 s on 4 vCPUs (AMD EPYC).", "r²SCAN+SOC single point with band energies (28 atoms, 12 k-points, with a search for the band edges over many further k-points): 60 s on 16 vCPUs (AMD EPYC).", "Together these used 79 vCPU-minutes.", "Of these, the runs added for a study of the band edges with spin–orbit coupling (methods run: r²SCAN, r²SCAN+SOC) used 33 vCPU-minutes.", "A calculation may also rest on runs that weren't added for it."]}}